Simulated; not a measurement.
{"title": "Sn (adatom) + Sb (top layer) → Sn (top layer) + Sb (adatom), on Si(001)-2×1, with its top layer of Sb", "sort": "incorporation of an adatom", "process": "epitaxy on Si from the vapour, or its doping, pretreatment or contamination", "equation": "Sn (adatom) + Sb (top layer) → Sn (top layer) + Sb (adatom)", "surface": "Si(001)-2×1, with its top layer of Sb: rows of dimers, eight to a cell. It is clean.", "series": [{"series": "incorporation of an adatom, as the dopant changes (crystal: Si; face: (001)-2×1; cover: none; top layers: with its top layer of Sb)", "what_changes": "the dopant", "here": "Sn"}, {"series": "incorporation of an adatom, as the top layers change (dopant: Sn; crystal: Si; face: (001)-2×1; cover: none)", "what_changes": "the top layers", "here": "with its top layer of Sb"}], "method": {"slab": "The slab has 7 atomic layers, and was built at the bulk's r²SCAN+rVV10 lattice constants. Its lowest two layers are held, as is the underside's ending of H. The top's reconstruction and cover were chosen, and weren't tested against others. For this record DFT relaxed all but the 64 held atoms of the slab's 145 (SnSi₉₆Sb₁₆H₃₂), in a periodic cell of 15.37 by 15.37 Å at 90° (2.36 nm²) that is 25 Å high. Any DFT that went into making the slab beforehand, as for its lattice constants, was done in our DFT code, another plane-wave PAW code.", "dft": "Plane-wave PAW DFT in VASP 6.6.1, with a cutoff of 500 eV, the single k-point (0.25, 0.25), Gaussian smearing of 0.02 eV and a dipole correction. The PAW datasets are VASP's H_GW, Sb_GW, Si and Sn_d, whose projectors are applied in real space on slabs. Structures were converged on r²SCAN+rVV10's own forces, to 0.03 eV/Å unless a doubt says otherwise, by our optimiser, in which a learned potential only chooses the next point. Each energy is then a single point from a fresh start, with its total moment held at a whole number. Where a closed shell on a slab had orbitals that polarise easily, or a narrow gap, a start with opposed moments was tried too, and a triplet if that won, if the gap was narrow or, in r²SCAN+rVV10, if one atom had filled and empty levels close together. A molecule with a small gap was tried at other total moments. Other methods began from r²SCAN+rVV10's moments, and on a slab kept an open shell's total. The lowest state is given, and that search can miss a lower one. The values in HSE06-D3(BJ), rev-vdW-DF2 and RPBE are such single points on r²SCAN+rVV10's structures, and not those methods' own minima or saddles. RPBE has no dispersion term, so can put a state that dispersion binds, as it does a large adsorbed molecule, far too high. Short launches in RPBE start each run, seed its spins, and print the charges of r²SCAN+rVV10's orbitals, which they then hold still. Their energies and forces, of which VASP can warn, aren't used.", "search": "Where a state's sites or forms were searched, that was done with the potential PET-MAD (PET-MAD-S 1.6, learned from r²SCAN without spin), with D3(BJ) added. DFT relaxed the lowest few, and its lowest is given, passing over any that were seen to have split or swapped atoms. A lower form may exist. Further starts, with the atom inside an opened dimer, were built by rule."}, "known_errors": ["This sort of energy hasn't been checked against measurements. These checks, and any counts of repeated searches, are from calculations in our DFT code, another code. On our DFT code's structures for 81 cases, VASP's barriers and energies differed from that code's by a mean 0.016 eV in r²SCAN+rVV10 (1.4% of their mean size), by 0.009 eV or less in HSE06-D3(BJ) and RPBE (under 1%), and by 0.031 eV in rev-vdW-DF2 (3%). In the 38 quickest of 64 cases that were repeated whole, r²SCAN+rVV10's values differed by a median 0.013 eV (1%). But three of those searches ended with another path or site, and had values up to fourfold, or 1.5 eV, apart.", "In our DFT code, a finer k-mesh moved barriers and reaction energies by under 0.01 eV on average (under 1%), and by 0.17 eV at most.", "Energies are electronic ones, extrapolated to no smearing, with no zero-point, thermal or entropy terms and no spin–orbit coupling. They hold for this slab and coverage, and the slab's size wasn't varied for this case."], "doubts": ["Some of these results are doubtful; see the notes after them."], "values": [{"quantity": "incorporation energy", "definition": "The change in energy as an adatom of Sn and one Sb atom of the top layer swap roles, which is negative where that is favoured. Each adatom is in the lowest place that was found near the site, other than those in which it enters the lattice, which can be lower, and apart from any that only this narrow cell allows. No path between the two was calculated.", "eV": {"r²SCAN+rVV10": 0.63, "HSE06-D3(BJ)": 0.77, "rev-vdW-DF2": 0.65, "RPBE": 0.62}, "agreement": "The slab's 3 methods with dispersion agree on the sign, and span 0.14 eV, or 22% of r²SCAN+rVV10's value. RPBE, without dispersion, has the same sign as r²SCAN+rVV10."}], "notes": ["HSE06-D3(BJ)'s exact exchange is on VASP's coarser grid (PRECFOCK = Fast). "], "states": {"about": "All of these are r²SCAN+rVV10's, unless a key names another method. An atom's number is its place in the cell, and a bonded neighbour is any atom within about 1.3 times the sum of the covalent radii, which at a saddle can be a mere contact. A slab's gap and edges are those of the whole thin slab at its k-points, surface states and underside included, so they aren't the material's own. Those points omit Γ, so they can overstate even the slab's gap, and serve only to compare states. The dipole is the whole cell's, and is positive where its positive end is on top. Bader's charges are left out where their basins were doubtful, and on a slab with covalent bonds between like atoms, where their signs can mislead. Hirshfeld's are on another scale, and are usually several times smaller. ", "each": [{"state": "Sn as an adatom", "formula": "SnSi₉₆Sb₁₆H₃₂", "forms_relaxed_by_dft": 6, "bonded_neighbours_Å": {"Sn145": "Sb16 2.89, Sb15 2.89, Sb12 3.45, Sb11 3.46", "Sb11": "Si23 2.60, Si27 2.60, Sb12 2.96, Sn145 3.46"}, "hirshfeld_charges_e": {"Sn145": 0.16, "Sb11": 0.03}, "gap_eV": {"r²SCAN+rVV10": 1.0, "HSE06-D3(BJ)": 1.32}, "band_edges_from_the_vacuum_eV": {"r²SCAN+rVV10": {"highest_filled": -5.12, "lowest_empty": -4.13}, "HSE06-D3(BJ)": {"highest_filled": -5.25, "lowest_empty": -3.93}}, "dipole_e_Å": -0.03, "positions_Å": "Sb11 8.12 7.69 15.44; Sb12 11.09 7.69 15.44; Sb15 7.26 11.56 15.42; Sb16 11.97 11.56 15.41; Si23 7.79 5.76 13.73; Si27 7.70 9.63 13.76; Sn145 9.62 10.52 16.74"}, {"state": "Sn in the top layer, and the Sb atom that it displaced as an adatom nearby", "formula": "SnSi₉₆Sb₁₆H₃₂", "forms_relaxed_by_dft": 9, "bonded_neighbours_Å": {"Sb145": "Sb7 2.85, Sb8 2.99, Sn11 3.03", "Sn11": "Si23 2.58, Si27 2.70, Sb12 2.88, Sb145 3.03"}, "hirshfeld_charges_e": {"Sb145": 0.06, "Sn11": 0.07}, "gap_eV": {"r²SCAN+rVV10": 0.86, "HSE06-D3(BJ)": 1.2}, "band_edges_from_the_vacuum_eV": {"r²SCAN+rVV10": {"highest_filled": -5.19, "lowest_empty": -4.32}, "HSE06-D3(BJ)": {"highest_filled": -5.32, "lowest_empty": -4.12}}, "dipole_e_Å": -0.07, "positions_Å": "Sb7 7.07 3.88 15.31; Sb8 11.67 3.99 15.50; Sn11 8.61 7.40 15.30; Sb12 11.47 7.74 15.35; Si23 7.70 5.68 13.60; Si27 7.79 9.58 13.92; Sb145 9.20 4.90 16.91"}]}, "notes_on_the_results": {"doubts": ["As DFT relaxed the state “Sn in the top layer, and the Sb atom that it displaced as an adatom nearby”, Sn11–Sb145 formed, and Sn11–Si39 and Sn11–Si43 parted.", "The slab is bonded otherwise in the state “Sn in the top layer, and the Sb atom that it displaced as an adatom nearby” than in “Sn as an adatom” (Sb15–Sb16 formed, and Sb7–Sb8 parted), so the energy between them includes that rebuilding."]}, "run_times": ["relaxations with the learned potential PET-MAD and D3(BJ), 2 runs (145 atoms): 373 to 381 s each on 8 vCPUs (AMD EPYC).", "r²SCAN+rVV10 relaxation in VASP, with the learned potential PET-MAD choosing the steps, 17 runs (145 atoms): 1,160 to 7,299 s each on 32 vCPUs (AMD EPYC, Intel Xeon).", "r²SCAN+rVV10 single point in VASP, after a rough start in RPBE, 17 runs (145 atoms): 1,767 to 4,948 s each on 32 vCPUs (AMD EPYC, Intel Xeon).", "rev-vdW-DF2 single point in VASP, after a rough start in RPBE, 2 runs (145 atoms): 1,070 to 1,502 s each on 16 vCPUs (AMD EPYC).", "RPBE single point in VASP, after a rough start in RPBE, 2 runs (145 atoms): 756 to 1,076 s each on 16 vCPUs (AMD EPYC).", "HSE06-D3(BJ) single point in VASP, after a rough start in RPBE, 2 runs (145 atoms): 1,772 to 7,476 s each on 32 vCPUs (AMD EPYC, Intel Xeon)."]}